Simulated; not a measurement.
{"property": "nucleation of a metal on a surface: a small cluster, flat against heaped", "metal": "Re", "atoms": 6, "substrate": "monolayer MoTe₂", "series": ["Re clusters on monolayer MoTe₂, by the number of atoms", "Clusters of 6 atoms on monolayer MoTe₂, by the metal", "Clusters of 6 Re atoms, by the substrate"], "slab": "It's one free-standing layer. Its cell has 48 atoms.", "method": "Plane-wave PAW DFT, with a dipole correction, a 2×2 k-mesh and 0.03 eV of Gaussian smearing, from which the energies are extrapolated to none. r²SCAN+rVV10 (cutoff 450 eV) chose the structures. PBEsol (420 eV) and rev-vdW-DF2 (420 eV) relaxed those again wherever they give a value, with no wider search. Each of these has its own lattice constant. HSE06+D3(BJ) (420 eV) gives single points on r²SCAN+rVV10's structures. In the DFT code each final energy had a search for lower electronic states with collinear spins, which doesn't try every magnetic order. There is no spin–orbit, zero-point or thermal term, and no vibrations were calculated. The free atom is in each method's lowest state, which needn't be the real atom's.", "search": "The learned potentials PET-MAD-S v1.6.0 and PET-OMat-S v1.0.0 (with D3) and a third one relaxed 578 random, grown and altered starts, some of them as deep as the lone adatom, and any that split or came within 4.3 Å of its periodic image was dropped. r²SCAN+rVV10 at 450 eV on a 1×1 k-mesh shifted off Γ began to relax 26 of their low structures, and went on with 5, of which 3 had the full settings. A potential also chose some of the relaxations' steps, but every structure here ends on DFT's own forces (at most 0.06 eV/Å, or 0.08 in the other relaxed methods).", "definitions": "A cluster is heaped if an atom sits on top of others, or stands over 1.2 Å above one and clearly further from the slab, so an upright one counts. Any other is called flat, and can be tilted, puckered or even three-dimensional. Either may be a saddle. One under which a bond of the slab has parted counts apart, as reacted. Reactions, alloying and defects weren't searched for. But for their difference, the energies are of the lower of flat and heaped, and a positive binding is a gain.", "known_errors": "This method missed our own marks against measurements. In r²SCAN+rVV10, dimers' binding on metals had a median error of 47% (0.09 eV; always guessing the measured median gives 34%), too strong in 6 of 14, with the right sign in 10 of 11 changes over 0.1 eV. Lone atoms' binding, nearly all on metals, had a median error of 26% (0.53 eV; always guessing the measured median gives 15%), too strong in 21 of 26, with the right sign in 48 of 62 changes over 0.1 eV. Whether the flat cluster of six is the lower gave the observed wetting in 50 of 59 pairs, and wrongly said 'wets' in 9 and 'does not wet' in 0, while guessing that metals alone are wetted gets 50. No nitride, silica or passivated face was among these. A search of twice the effort from another seed, on 25 random pairs of this sort, ended over 0.1 eV lower for 8 of 129 structures and as much higher for 1 (by at most 1.2 eV, or 11% of that one's binding against free atoms). It found 6 forms that the first hadn't, and missed 3. With a denser mesh (and a metal one layer thicker) or a wider sheet, the binding per atom of 12 clusters of four against free atoms moved by at most 0.09 eV (2%). Heaped less flat moved by at most 0.11 eV (10% of its mean size), but for one case whose new search missed the lowest heap, by 2.0 eV.", "doubts": ["Some of these results are doubtful; see the notes after them."], "energies_eV": {"heaped less flat, for the whole cluster (positive if flat is lower)": {"r²SCAN+rVV10": -3.47, "PBEsol": -3.48, "rev-vdW-DF2": -3.02, "HSE06+D3(BJ)": -3.06}, "binding per atom, against lone adatoms": {"r²SCAN+rVV10": -0.01, "PBEsol": 0.37, "rev-vdW-DF2": 0.27, "HSE06+D3(BJ)": -0.53}, "binding of the last atom, against a lone adatom": {"r²SCAN+rVV10": 2.21, "PBEsol": 2.14, "rev-vdW-DF2": 2.04}, "energy per atom over the bulk metal": {"r²SCAN+rVV10": 3.18, "PBEsol": 3.14, "rev-vdW-DF2": 3.05}, "binding per atom, against free atoms": {"r²SCAN+rVV10": 4.78, "PBEsol": 5.65, "rev-vdW-DF2": 5.03, "HSE06+D3(BJ)": 4.45}, "binding against two clusters, of 4 and 2 atoms": {"r²SCAN+rVV10": 6.76, "PBEsol": 6.58, "rev-vdW-DF2": 6.35, "HSE06+D3(BJ)": 6.45}, "binding against two clusters, of 3 and 3 atoms": {"r²SCAN+rVV10": 7.55, "PBEsol": 7.18, "rev-vdW-DF2": 6.93}}, "agreement_on_the_sign": {"heaped less flat, for the whole cluster (positive if flat is lower)": "all 4 methods agree", "binding per atom, against lone adatoms": "the methods disagree"}, "reacted_over_the_lowest_intact_in_r²SCAN+rVV10_eV": -11.04, "structures_in_r²SCAN+rVV10": {"surface_cell_ang": [[14.16, 0.0], [7.08, 12.26]], "flat": {"shape": "planar", "raised_atoms": 0, "distances_between_neighbours_ang": [2.24, 2.28, 2.33, 2.33, 2.37, 2.4, 2.47, 2.83, 2.9], "each_atom's_nearest_in_the_slab_ang": ["Te 2.64", "Te 2.63", "Te 2.60", "Te 2.73", "Te 2.74", "Te 2.67"], "heights_over_the_clean_slab's_highest_atom_but_H_ang": [2.35, 2.47, 2.28, 2.46, 2.5, 2.52], "largest_move_of_a_slab_atom_but_H_ang": 0.33, "bader_charge_e": 0.32, "atoms'_Hirshfeld_moments_muB": [0.1, 0.5, 0.0, 0.6, 0.4, 1.1], "moment_of_the_cell_muB": 2.0, "highest_filled_and_lowest_empty_level_on_the_mesh_from_the_vacuum_eV": [-4.47, -4.2], "binding_within_the_cluster_lifted_off_and_frozen_eV": 19.95, "binding_of_that_frozen_cluster_to_the_slab_eV": 5.27, "distance_to_its_periodic_image_ang": 9.0, "atoms_from_its_middle_ang": ["Re -0.77 -1.40 -0.08", "Re -2.45 0.41 0.04", "Re 0.37 0.64 -0.15", "Re -1.29 2.33 0.03", "Re 2.60 0.02 0.07", "Re 1.55 -2.00 0.09"], "nearest_slab_atoms_ang": ["Te 0.27 0.61 -2.75", "Te -3.31 0.55 -2.44", "Te -1.48 -2.48 -2.38", "Te 2.04 -2.54 -2.48", "Te -1.51 3.62 -2.37", "Te 3.76 0.54 -2.37"]}, "heaped": {"shape": "three-dimensional", "raised_atoms": 3, "distances_between_neighbours_ang": [2.43, 2.43, 2.43, 2.43, 2.43, 2.43, 2.43, 2.43, 2.44, 2.62, 2.62, 2.62], "each_atom's_nearest_in_the_slab_ang": ["Te 2.65, Te 2.79, Te 2.81", "Te 2.65, Te 2.82, Te 2.82", "Te 4.22", "Te 4.15", "Te 2.65, Te 2.79, Te 2.80", "Te 4.21"], "heights_over_the_clean_slab's_highest_atom_but_H_ang": [1.52, 1.56, 3.49, 3.46, 1.52, 3.49], "largest_move_of_a_slab_atom_but_H_ang": 0.64, "bader_charge_e": 0.47, "atoms'_Hirshfeld_moments_muB": [-0.2, -0.2, 0.8, 0.8, -0.2, 0.8], "moment_of_the_cell_muB": 0.0, "highest_filled_and_lowest_empty_level_on_the_mesh_from_the_vacuum_eV": [-4.29, -4.02], "binding_within_the_cluster_lifted_off_and_frozen_eV": 23.16, "binding_of_that_frozen_cluster_to_the_slab_eV": 5.53, "distance_to_its_periodic_image_ang": 11.5, "atoms_from_its_middle_ang": ["Re 0.01 1.51 -0.98", "Re 1.33 -0.76 -0.95", "Re 1.20 0.71 0.98", "Re -1.23 0.71 0.95", "Re -1.30 -0.76 -0.99", "Re -0.02 -1.40 0.98"], "nearest_slab_atoms_ang": ["Te 0.06 -0.03 -3.15", "Te -1.76 -3.08 -2.46", "Te 1.79 3.08 -2.46", "Te -3.59 0.02 -2.39", "Te -1.81 3.10 -2.40", "Te 3.61 0.00 -2.41", "Te 1.81 -3.13 -2.40"]}, "reacted": {"shape": "planar", "distances_between_neighbours_ang": [2.64, 2.65, 2.78, 2.78, 2.78, 2.78, 2.83, 2.84, 2.85], "each_atom's_nearest_in_the_slab_ang": ["Mo 2.44, Te 2.70, Te 2.71, Te 2.73", "Mo 2.46, Te 2.70, Te 2.72, Te 2.73", "Mo 2.53, Mo 2.54, Te 2.63, Te 2.72, Te 2.74, Te 2.78", "Mo 2.47, Mo 2.48, Te 2.65, Te 2.75, Te 2.75, Mo 2.83", "Te 2.71, Te 2.71, Te 2.81, Mo 2.86, Mo 2.94, Mo 2.96", "Mo 2.50, Mo 2.53, Te 2.63, Te 2.74, Te 2.74, Te 2.86"], "heights_over_the_clean_slab's_highest_atom_but_H_ang": [-3.46, -3.41, -2.86, -2.78, -3.29, -2.83], "slab_bonds_parted": {"Mo–Te": 9}, "largest_move_of_a_slab_atom_but_H_ang": 1.7, "bader_charge_e": 0.08, "atoms'_Hirshfeld_moments_muB": [0.4, 0.4, 0.3, 0.1, 0.4, 0.4], "moment_of_the_cell_muB": 4.0, "highest_filled_and_lowest_empty_level_on_the_mesh_from_the_vacuum_eV": [-4.66, -4.53], "distance_to_its_periodic_image_ang": 8.6, "atoms_from_its_middle_ang": ["Re -0.04 1.58 -0.36", "Re 1.35 -0.82 -0.30", "Re 0.01 -3.20 0.25", "Re 2.72 1.58 0.33", "Re -1.30 -0.73 -0.18", "Re -2.75 1.59 0.27"], "nearest_slab_atoms_ang": ["Mo 0.55 0.39 1.69", "Mo 3.66 -0.36 1.54", "Mo 1.52 3.38 1.54", "Mo -3.73 -0.39 1.43", "Mo -2.22 -3.05 1.42", "Mo -1.47 3.43 1.45", "Mo 2.25 -3.05 1.43", "Te -0.12 -2.16 -2.16", "Te -1.97 0.98 -2.17", "Te 1.91 1.07 -2.15", "Te 1.83 -5.09 -0.49", "Te 0.06 4.29 -0.62", "Te 3.75 -2.08 -0.61", "Te -1.80 -5.11 -0.48", "Te -3.47 4.14 -0.44", "Te -5.34 1.01 -0.44", "Te 5.31 1.00 -0.39", "Te 3.50 4.12 -0.39", "Te 0.02 -2.07 2.79", "Te -3.69 -2.13 -0.65", "Te -1.82 1.06 2.91", "Mo 0.03 -6.23 1.31", "Mo -5.41 3.19 1.32", "Mo 5.44 3.17 1.33", "Te 2.10 1.23 3.57"]}}, "states_in_HSE06+D3(BJ)": {"flat": {"moment_of_the_cell_muB": 2.0, "highest_filled_and_lowest_empty_level_on_the_mesh_from_the_vacuum_eV": [-4.57, -3.97]}, "heaped": {"moment_of_the_cell_muB": 0.0, "highest_filled_and_lowest_empty_level_on_the_mesh_from_the_vacuum_eV": [-4.41, -3.82]}, "clean slab": {"band_edges_from_the_vacuum_on_a_3x3_mesh_through_Gamma_eV": [-5.21, -3.7]}, "D3's_part_of_heaped_less_flat_which_can_jump_with_coordination_eV": 0.76}, "lone_adatom": {"binding_against_the_free_atom_eV": {"r²SCAN+rVV10": 4.79, "PBEsol": 5.28, "rev-vdW-DF2": 4.76, "HSE06+D3(BJ)": 4.98}, "in_r²SCAN+rVV10": {"each_atom's_nearest_in_the_slab_ang": ["Mo 2.53, Mo 2.53, Mo 2.53, Te 2.70, Te 2.70, Te 2.70"], "heights_over_the_clean_slab's_highest_atom_but_H_ang": [-1.79], "largest_move_of_a_slab_atom_but_H_ang": 0.49, "bader_charge_e": -0.01, "atoms'_Hirshfeld_moments_muB": [0.5], "moment_of_the_cell_muB": 3.0, "highest_filled_and_lowest_empty_level_on_the_mesh_from_the_vacuum_eV": [-4.28, -4.06]}}, "free_atom's_unpaired_electrons": {"r²SCAN+rVV10": 5.0, "PBEsol": 5.0, "rev-vdW-DF2": 5.0, "HSE06+D3(BJ)": 5.0}, "bulk_metal_cohesive_energy_eV": {"r²SCAN+rVV10": 7.96, "PBEsol": 8.79, "rev-vdW-DF2": 8.08}, "clean_slab_in_r²SCAN+rVV10": {"band_edges_from_the_vacuum_on_a_3x3_mesh_through_Gamma_eV": [-5.07, -3.9]}, "other_runs": "Those of the lone adatom, the clean slab and the other references are in this pair's record of two atoms, and each smaller cluster's in its own.", "notes_on_the_results": {"doubts": ["The lone adatom lies 1.8 Å below the slab's highest atom but H, and so in the surface or a hollow of it.", "In r²SCAN+rVV10 the lone adatom has sunk into the surface, while 6 of the 6 atoms of the cluster that the energies use lie over 1.5 Å higher. So its bindings against lone adatoms include the cost of bringing those up, and don't say how atoms bind when they meet on top of the surface.", "With 2, 3, 4, 5 and 6 Re a reacted structure lies lower in r²SCAN+rVV10, so the intact ones that the energies use are only metastable.", "The program questioned the state or energy of the heaped cluster of 5 in r²SCAN+rVV10 (unconfirmed_state), the flat cluster in HSE06+D3(BJ) (dispersion_reference_change) and the heaped cluster in HSE06+D3(BJ) (unconfirmed_state)."]}, "run_times": ["relaxations with a learned potential, and not DFT, 5 runs (54 atoms): 1 to 20 s each on one shared H100.", "search for a cluster's structures on the learned potential PET-MAD-S v1.6.0 (54 atoms): 391 s on 8 vCPUs (AMD EPYC).", "search for a cluster's structures on the learned potential PET-OMat-S v1.0.0 (54 atoms): 340 s on 8 vCPUs (AMD EPYC).", "r²SCAN+rVV10 points of a first look at a cluster, in the DFT code, 11 runs (54 atoms): 17 to 27 s each on one H100.", "r²SCAN+rVV10 points of a first look at a cluster (first steps chosen on PET-OMat-S v1.0.0, corrected to them), in the DFT code, 7 runs (54 atoms): 24 to 35 s each on one H100.", "r²SCAN+rVV10 points of a first look at a cluster (first steps chosen on PET-MAD-S v1.6.0, corrected to them), in the DFT code, 8 runs (54 atoms): 25 to 50 s each on one H100.", "r²SCAN+rVV10 points that relax a cluster (first steps chosen on PET-OMat-S v1.0.0, corrected to them), in the DFT code, 2 runs (54 atoms): 18 to 22 s each on one H100.", "r²SCAN+rVV10 points that relax a cluster (first steps chosen on PET-MAD-S v1.6.0, corrected to them), in the DFT code, 3 runs (54 atoms): 26 to 44 s each on one H100.", "r²SCAN+rVV10 points that relax a cluster, with the search for lower states (first steps chosen on PET-OMat-S v1.0.0, corrected to them), in the DFT code, 2 runs (54 atoms): 54 to 72 s each on one H100.", "r²SCAN+rVV10 points that relax a cluster, with the search for lower states (first steps chosen on PET-MAD-S v1.6.0, corrected to them), in the DFT code (54 atoms): 45 s on one H100.", "search for a cluster's structures at the lone adatom's depth, on the learned potential PET-MAD-S v1.6.0, 2 runs (54 atoms): 102 to 175 s each on 16 vCPUs (AMD EPYC, Intel Xeon).", "search for a cluster's structures at the lone adatom's depth, on the learned potential PET-OMat-S v1.0.0, 2 runs (54 atoms): 85 s each on 16 vCPUs (Intel Xeon).", "PBEsol points that relax a cluster, with the search for lower states (first steps chosen on PET-OMat-S v1.0.0, corrected to them), in the DFT code (54 atoms): 40 s on one H100.", "rev-vdW-DF2 points that relax a cluster, with the search for lower states (first steps chosen on PET-OMat-S v1.0.0, corrected to them), in the DFT code (54 atoms): 60 s on one H100.", "HSE06+D3(BJ) single point of a cluster on its slab, with the search for lower states, in the DFT code, 2 runs (54 atoms): 169 to 182 s each on one H100.", "r²SCAN+rVV10 single points of a cluster lifted off its slab, with the search for lower states, in the DFT code, 2 runs (6 atoms): 16 to 23 s each on one H100.", "PBEsol points that relax a cluster, with the search for lower states (first steps chosen on PET-MAD-S v1.6.0, corrected to them), in the DFT code (54 atoms): 50 s on one H100.", "rev-vdW-DF2 points that relax a cluster, with the search for lower states (first steps chosen on PET-MAD-S v1.6.0, corrected to them), in the DFT code (54 atoms): 45 s on one H100."]}